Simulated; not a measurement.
{"title": "Zn (adatom) + Ga (top layer) → Zn (top layer) + Ga (adatom), on GaP(110)", "sort": "incorporation of an adatom", "process": "epitaxy on GaP from the vapour, or its doping, pretreatment or contamination", "equation": "Zn (adatom) + Ga (top layer) → Zn (top layer) + Ga (adatom)", "surface": "GaP(110): unreconstructed, and the face of cleavage rather than the usual one of growth. It is clean.", "series": [{"series": "incorporation of an adatom, as the dopant changes (its sublattice: cation sites; crystal: GaP; face: (110); cover: none)", "what_changes": "the dopant", "here": "Zn"}, {"series": "incorporation of an adatom, as the crystal changes (dopant: Zn; its sublattice: cation sites; face: (110); cover: none)", "what_changes": "the crystal", "here": "GaP"}], "method": {"slab": "The slab has 5 atomic layers, and was built at the bulk's r²SCAN+rVV10 lattice constants. Its lowest layer is held, as is the underside's ending of H. The top's reconstruction and cover were chosen, and weren't tested against others. For this record DFT relaxed all but the 24 held atoms of the slab's 73 (Ga₃₀ZnP₃₀H₁₂), in a periodic cell of 11.53 by 10.87 Å at 90° (1.25 nm²) that is 25 Å high. Any DFT that went into making the slab beforehand, as for its lattice constants, was done in our DFT code, another plane-wave PAW code.", "dft": "Plane-wave PAW DFT in VASP 6.6.1, with a cutoff of 500 eV, a 2×2 mesh of k-points shifted from Γ by 0.5 and 0.5 of a step, Gaussian smearing of 0.02 eV and a dipole correction. The PAW datasets are VASP's Ga_d, H_GW, P_h and Zn_GW, whose projectors are applied in real space on slabs. Structures were converged on r²SCAN+rVV10's own forces, to 0.03 eV/Å unless a doubt says otherwise, by our optimiser, in which a learned potential only chooses the next point. Each energy is then a single point from a fresh start, with its total moment held at a whole number. Where a closed shell on a slab had orbitals that polarise easily, or a narrow gap, a start with opposed moments was tried too, and a triplet if that won, if the gap was narrow or, in r²SCAN+rVV10, if one atom had filled and empty levels close together. A molecule with a small gap was tried at other total moments. Other methods began from r²SCAN+rVV10's moments, and on a slab kept an open shell's total. The lowest state is given, and that search can miss a lower one. The values in HSE06-D3(BJ), rev-vdW-DF2 and RPBE are such single points on r²SCAN+rVV10's structures, and not those methods' own minima or saddles. RPBE has no dispersion term, so can put a state that dispersion binds, as it does a large adsorbed molecule, far too high. Short launches in RPBE start each run, seed its spins, and print the charges of r²SCAN+rVV10's orbitals, which they then hold still. Their energies and forces, of which VASP can warn, aren't used.", "search": "Where a state's sites or forms were searched, that was done with the potential PET-MAD (PET-MAD-S 1.6, learned from r²SCAN without spin), with D3(BJ) added. DFT relaxed the lowest few, and its lowest is given, passing over any that were seen to have split or swapped atoms. A lower form may exist."}, "known_errors": ["This sort of energy hasn't been checked against measurements. These checks, and any counts of repeated searches, are from calculations in our DFT code, another code. On our DFT code's structures for 81 cases, VASP's barriers and energies differed from that code's by a mean 0.016 eV in r²SCAN+rVV10 (1.4% of their mean size), by 0.009 eV or less in HSE06-D3(BJ) and RPBE (under 1%), and by 0.031 eV in rev-vdW-DF2 (3%). In the 38 quickest of 64 cases that were repeated whole, r²SCAN+rVV10's values differed by a median 0.013 eV (1%). But three of those searches ended with another path or site, and had values up to fourfold, or 1.5 eV, apart.", "In our DFT code, a finer k-mesh moved barriers and reaction energies by under 0.01 eV on average (under 1%), and by 0.17 eV at most.", "Energies are electronic ones, extrapolated to no smearing, with no zero-point, thermal or entropy terms and no spin–orbit coupling. They hold for this slab and coverage, and the slab's size wasn't varied for this case."], "values": [{"quantity": "incorporation energy", "definition": "The change in energy as an adatom of Zn and one Ga atom of the top layer swap roles, which is negative where that is favoured. Each adatom is in the lowest place that was found near the site, other than those in which it enters the lattice, which can be lower. No path between the two was calculated.", "eV": {"r²SCAN+rVV10": -0.27, "HSE06-D3(BJ)": -0.26, "rev-vdW-DF2": -0.23, "RPBE": -0.22}, "agreement": "The slab's 3 methods with dispersion agree on the sign, and span 0.04 eV, or 15% of r²SCAN+rVV10's value. RPBE, without dispersion, has the same sign as r²SCAN+rVV10."}], "notes": ["HSE06-D3(BJ)'s exact exchange is on VASP's coarser grid (PRECFOCK = Fast). "], "states": {"about": "All of these are r²SCAN+rVV10's, unless a key names another method. An atom's number is its place in the cell, and a bonded neighbour is any atom within about 1.3 times the sum of the covalent radii, which at a saddle can be a mere contact. A slab's gap and edges are those of the whole thin slab at its k-points, surface states and underside included, so they aren't the material's own. Those points omit Γ, so they can overstate even the slab's gap, and serve only to compare states. The dipole is the whole cell's, and is positive where its positive end is on top. Bader's charges are from VASP's smooth valence density, in basins that critic2 found, and in tests lay up to 0.23 e from those of our DFT code (about 6% of Si's, and 10% of H's). ", "each": [{"state": "Zn as an adatom", "formula": "Ga₃₀ZnP₃₀H₁₂", "forms_relaxed_by_dft": 2, "bonded_neighbours_Å": {"Zn73": "Ga10 2.43, P1 2.48", "Ga5": "P17 2.32, P3 2.32, P2 2.33"}, "bader_charges_e": {"Zn73": 0.29, "Ga5": 0.8}, "gap_eV": {"r²SCAN+rVV10": 1.68, "HSE06-D3(BJ)": 2.06}, "band_edges_from_the_vacuum_eV": {"r²SCAN+rVV10": {"highest_filled": -5.4, "lowest_empty": -3.72}, "HSE06-D3(BJ)": {"highest_filled": -5.53, "lowest_empty": -3.46}}, "dipole_e_Å": -0.1, "positions_Å": "P1 0.07 1.19 15.06; P2 3.82 1.12 15.14; P3 7.68 1.08 15.19; Ga5 5.77 2.26 14.57; Ga10 1.89 -2.87 14.96; P17 5.74 4.02 13.07; Zn73 1.34 -0.74 16.00"}, {"state": "Zn in the top layer, and the Ga atom that it displaced as an adatom nearby", "formula": "Ga₃₀ZnP₃₀H₁₂", "forms_relaxed_by_dft": 4, "bonded_neighbours_Å": {"Ga73": "P2 2.52, P1 2.67, Ga10 2.61", "Zn5": "P3 2.29, P17 2.32, P2 2.44"}, "bader_charges_e": {"Ga73": 0.5, "Zn5": 0.62}, "gap_eV": {"r²SCAN+rVV10": 1.8, "HSE06-D3(BJ)": 2.24}, "band_edges_from_the_vacuum_eV": {"r²SCAN+rVV10": {"highest_filled": -5.49, "lowest_empty": -3.69}, "HSE06-D3(BJ)": {"highest_filled": -5.68, "lowest_empty": -3.44}}, "dipole_e_Å": -0.06, "positions_Å": "P1 0.10 1.15 15.06; P2 3.73 1.15 15.08; P3 7.71 0.98 15.26; Zn5 5.88 2.22 14.66; Ga10 1.91 -2.97 14.80; P17 5.73 3.96 13.13; Ga73 2.02 -0.56 15.80"}]}, "run_times": ["relaxations with the learned potential PET-MAD and D3(BJ), 2 runs (73 atoms): 72 to 86 s each on 8 vCPUs (AMD EPYC).", "r²SCAN+rVV10 relaxation in VASP, with the learned potential PET-MAD choosing the steps, 6 runs (73 atoms): 411 to 2,060 s each on 32 vCPUs (AMD EPYC, Intel Xeon).", "r²SCAN+rVV10 single point in VASP, after a rough start in RPBE, 6 runs (73 atoms): 429 to 608 s each on 32 vCPUs (AMD EPYC, Intel Xeon).", "rev-vdW-DF2 single point in VASP, after a rough start in RPBE, 2 runs (73 atoms): 209 to 332 s each on 32 vCPUs (AMD EPYC, Intel Xeon).", "RPBE single point in VASP, after a rough start in RPBE, 2 runs (73 atoms): 214 to 269 s each on 32 vCPUs (AMD EPYC).", "HSE06-D3(BJ) single point in VASP, after a rough start in RPBE, 2 runs (73 atoms): 2,674 to 4,442 s each on 32 vCPUs (AMD EPYC, Intel Xeon)."]}